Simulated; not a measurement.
{"formula": "Cs2LiCuH4", "space_group": "Fddd", "property": "Bader charges", "method": {"name": "r²SCAN, with Bader's analysis of the density", "program": "our DFT code", "known_error": "In our tests on over 100 crystals, our DFT code's and VASP's mean charges of an element differed by 0.01 e in the median, and by about 0.3 e at most, in perchlorates, where our DFT code's match a calculation with all the electrons."}, "notes": ["A Bader charge is not an oxidation state: in a salt it's usually smaller, and in an alloy it also counts how the atoms share the space.", "Our own script averages the atoms' charges, and gives any maximum of the density on a bond between two like atoms of a non-metal or metalloid to those atoms.", "The remaining notes are on the crystal's structure and ground state.", "The gap in r²SCAN is typically 20 to 30% too narrow, by our tests."], "structure": {"origin_choice": 2, "cell": {"a": 4.782, "b": 12.098, "c": 21.98}, "sites": [["Cs", "16g", 0.125, 0.125, 0.298], ["Li", "8a", 0.125, 0.125, 0.125], ["Cu", "8b", 0.125, 0.125, 0.625], ["H", "32h", 0.0912, 0.2965, 0.8348]], "relaxed_in": "r²SCAN", "starting_structure": "a guess, made by putting other elements into another crystal's structure, and relaxing or resizing it with learned potentials"}, "values": {"mean_charges_e": {"Cs": 0.76, "Li": 0.86, "Cu": 0.09, "H": -0.62}, "mean_basin_volumes_Å3": {"Cs": 39.7, "Li": 3.6, "Cu": 19.0, "H": 14.2}}, "ground_state": {"method": "r²SCAN", "program": "our DFT code", "energy_above_hull_meV_per_atom": 0, "magnetic_order": "none"}, "run_times": {"this_property": ["Our DFT code, r²SCAN single point with Bader charges (16 atoms, 135 k-points): 39 s on 4 vCPUs (Intel Xeon)."]}}